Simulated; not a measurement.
{"series": "Pairs of Ti on a site of Ga with a defect on a site of Ga in β-Ga2O3, at the charge -1", "what_changes": "the partner", "about": "These values are gathered from the members' own records, and the series may have further members that aren't given here. A pair of members is compared in the methods that have both. The methods disagree on it if two put it in opposite orders, each by more than any stated margin, and it's otherwise too close to tell if one is within that margin. Signs are counted likewise. A percentage is null where the mean size is within the margin. Agreement between methods doesn't show that they're right.", "quantities": [{"quantity": "the relaxation volume with the Fermi level tied to the valence band's edge, in Å³", "methods_and_checks": ["Plane-wave PAW DFT, from supercells' stresses, with each method on its own lattice. Against measurements, and as a share of their mean size, HSE06 missed the volumes of 12 dopants in Si, Ge, GaAs and diamond by 20% on average, the pressure shifts of 16 levels in Si, Ge, GaAs and InP by 19%, and the traceless dipoles of 6 defects in Si and diamond by 26%, with every clear sign right. Most of those levels' shifts are largely the band's own. No other host was checked, and so no oxide or nitride."], "members": [{"member": "Be on a site of Ga", "HSE06": -3.9, "DD-r²SCAN": -3.3, "r²SCAN": -3.5}, {"member": "Li on a site of Ga", "HSE06": 3.8, "DD-r²SCAN": 3.7, "r²SCAN": 3.8}, {"member": "Zn on a site of Ga", "HSE06": 6.4, "DD-r²SCAN": 6.5, "r²SCAN": 6.5}], "agreement": {"margin": 0.7, "all methods": {"on_each_member's_sign": {"agree": 3, "disagree": 0}, "on_each_pair's_order": {"agree": 3, "disagree": 0}}, "DD-r²SCAN against HSE06": {"on_each_member's_sign": {"agree": 3, "disagree": 0}, "on_each_pair's_order": {"agree": 3, "disagree": 0}, "mean_difference": 0.2, "mean_absolute_difference_as_percent_of_the_mean_size": 5.7, "mean_absolute_difference_in_changes_between_members_as_percent_of_their_mean_size": 6.8}, "r²SCAN against HSE06": {"on_each_member's_sign": {"agree": 3, "disagree": 0}, "on_each_pair's_order": {"agree": 3, "disagree": 0}, "mean_difference": 0.167, "mean_absolute_difference_as_percent_of_the_mean_size": 3.5, "mean_absolute_difference_in_changes_between_members_as_percent_of_their_mean_size": 3.9}}}]}